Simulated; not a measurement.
{"material": "amorphous Si₇₉Y₂₁ oxynitride with 9% N", "family": "silicate, aluminate and oxynitride glasses", "design": {"Al": 0, "Mg": 0, "Sr": 0, "La": 0, "Y": 21, "Sc": 0, "Ta": 0, "Ti": 0, "nitrogen": 9}, "nominal_atomic_percent": {"Si": 28.08, "Y": 7.46, "O": 58.66, "N": 5.8}, "method": "One small cell of this glass, which a learned potential quenched from the melt. r²SCAN in the DFT code relaxed the atoms without spin, in a cell whose volume the potential had set, and HSE06 was run on the result. A gap lies between a cell's highest filled and lowest empty levels at Γ, so tail and defect states count. The formation energy is from the elements' crystals and O₂ and N₂ molecules, with no correction. The quench is many orders of magnitude faster than any real melt's, and the glass has no hydrogen or pores, so a deposited film may be denser or lighter. This composition may crystallise, unmix or lose nitrogen when it is really melted.", "check_against_measurements": "None of these values has been checked against measurements.", "atoms_in_the_cell": {"N": 4, "O": 47, "Si": 22, "Y": 6}, "shows_crystalline_order": false, "formation_energy_ev_per_atom": -2.943, "r2scan_gap_ev": 4.011, "hse06_gap_ev": 4.992, "relaxation": {"converged": true, "steps": 7, "energy_change_ev": -0.113, "largest_force_left_ev_per_angstrom": 0.038}, "structure_from_the_learned_potential": {"cubic_cell_side_angstrom": 10.363, "positions_angstrom": {"N": [[1.242, 7.112, 5.856], [9.585, 5.191, 5.561], [6.404, 9.704, 5.845], [4.592, 9.736, 3.598]], "O": [[0.147, 2.505, 4.967], [8.823, 7.856, 1.478], [0.496, 6.334, 0.521], [7.323, 4.071, 6.896], [3.538, 7.051, 9.294], [8.605, 1.609, 9.348], [7.248, 8.72, 3.435], [7.652, 3.235, 4.451], [5.833, 2.018, 6.061], [3.097, 1.498, 3.741], [5.868, 5.751, 9.696], [8.175, 1.078, 6.854], [6.375, 5.194, 1.821], [4.044, 1.179, 0.055], [9.513, 7.495, 4.018], [9.462, 8.04, 9.244], [0.94, 1.088, 1.335], [3.885, 5.669, 1.097], [1.762, 4.485, 5.017], [7.111, 7.949, 7.863], [6.608, 3.292, 10.235], [1.356, 3.338, 9.782], [8.425, 5.12, 0.163], [9.644, 9.905, 2.877], [3.649, 6.005, 6.11], [2.624, 2.427, 7.773], [3.7, 4.441, 9.118], [8.575, 2.43, 1.406], [4.547, 6.067, 3.565], [4.581, 8.43, 7.347], [6.775, 0.865, 3.463], [0.649, 8.989, 0.732], [5.354, 4.372, 5.276], [8.837, 5.824, 8.006], [9.344, 7.943, 6.607], [6.559, 0.815, 0.464], [0.269, 0.733, 7.872], [1.914, 9.561, 3.009], [1.683, 4.946, 7.55], [2.353, 10.253, 5.524], [9.66, 3.243, 7.579], [10.243, 4.105, 3.008], [5.999, 6.99, 5.629], [4.507, 3.531, 2.551], [5.879, 0.696, 8.273], [4.961, 9.202, 9.839], [2.551, 9.446, 8.643]], "Si": [[7.631, 2.065, 0.176], [8.857, 4.556, 7.005], [3.896, 8.527, 8.801], [6.559, 0.76, 6.787], [6.58, 3.409, 5.601], [4.811, 5.073, 2.299], [6.193, 9.816, 4.094], [5.334, 0.418, 9.777], [0.737, 10.013, 1.997], [3.051, 10.215, 4.002], [2.08, 5.71, 6.148], [6.876, 4.88, 0.297], [9.996, 6.893, 5.445], [0.168, 4.116, 4.573], [9.297, 1.668, 7.885], [4.248, 5.736, 9.893], [2.317, 3.834, 8.561], [8.749, 8.458, 2.963], [10.053, 7.688, 0.397], [4.905, 5.898, 5.121], [6.033, 8.245, 6.661], [8.62, 7.414, 8.008]], "Y": [[1.152, 9.136, 6.969], [10.244, 4.317, 0.837], [2.238, 2.193, 5.63], [8.834, 1.851, 3.436], [4.865, 1.504, 2.331], [1.876, 1.085, 9.681]]}}, "structure_relaxed_by_dft": {"cubic_cell_side_angstrom": 10.363, "positions_angstrom": {"N": [[1.243, 7.15, 5.853], [9.595, 5.203, 5.576], [6.391, 9.699, 5.846], [4.596, 9.74, 3.608]], "O": [[0.165, 2.516, 4.958], [8.836, 7.794, 1.49], [0.505, 6.312, 0.451], [7.329, 4.057, 6.895], [3.529, 7.053, 9.337], [8.592, 1.662, 9.325], [7.261, 8.701, 3.455], [7.656, 3.257, 4.44], [5.854, 2.012, 6.027], [3.04, 1.451, 3.673], [5.854, 5.739, 9.727], [8.182, 1.093, 6.83], [6.37, 5.183, 1.843], [4.067, 1.192, 0.026], [9.545, 7.517, 4.026], [9.441, 8.035, 9.248], [1.01, 1.048, 1.311], [3.872, 5.608, 1.127], [1.755, 4.511, 5.012], [7.093, 7.953, 7.894], [6.572, 3.277, 10.312], [1.336, 3.341, 9.75], [8.411, 5.102, 0.159], [9.641, 9.905, 2.835], [3.643, 6.023, 6.113], [2.611, 2.473, 7.726], [3.676, 4.444, 9.131], [8.6, 2.413, 1.393], [4.575, 6.104, 3.578], [4.566, 8.418, 7.356], [6.78, 0.852, 3.47], [0.651, 8.946, 0.729], [5.352, 4.372, 5.282], [8.807, 5.821, 8.01], [9.313, 7.936, 6.607], [6.576, 0.793, 0.458], [0.256, 0.737, 7.884], [1.887, 9.508, 3.027], [1.682, 4.998, 7.555], [2.357, 10.263, 5.518], [9.667, 3.248, 7.55], [10.22, 4.136, 3.016], [6.007, 6.986, 5.66], [4.517, 3.539, 2.658], [5.903, 0.698, 8.261], [4.969, 9.209, 9.837], [2.551, 9.433, 8.646]], "Si": [[7.621, 2.063, 0.183], [8.856, 4.562, 7.002], [3.901, 8.521, 8.827], [6.57, 0.764, 6.771], [6.592, 3.414, 5.598], [4.82, 5.069, 2.341], [6.193, 9.802, 4.085], [5.356, 0.419, 9.766], [0.753, 9.981, 1.976], [3.041, 10.181, 3.982], [2.07, 5.737, 6.144], [6.866, 4.874, 0.324], [9.991, 6.904, 5.454], [0.162, 4.123, 4.571], [9.293, 1.685, 7.871], [4.239, 5.725, 9.925], [2.302, 3.856, 8.537], [8.76, 8.451, 2.959], [10.051, 7.657, 0.388], [4.912, 5.906, 5.135], [6.028, 8.247, 6.682], [8.606, 7.41, 8.015]], "Y": [[1.178, 9.162, 6.959], [10.24, 4.323, 0.852], [2.282, 2.221, 5.559], [8.812, 1.854, 3.431], [4.861, 1.521, 2.332], [1.902, 1.12, 9.661]]}}, "run_times": ["a learned potential's quench at 7 K/ps in LAMMPS, 4 melts to a run, 4 runs (397 to 402 atoms): 4,011 to 4,076 s each on 4 vCPUs (AMD EPYC).", "a learned potential's quench of 6 small cells in LAMMPS (79 atoms): 309 s on 4 vCPUs (AMD EPYC).", "r²SCAN relaxation, 6 runs (79 to 81 atoms): 27 to 59 s each on 16 vCPUs (AMD EPYC, Intel Xeon).", "r²SCAN single point, 6 runs (79 to 81 atoms): 7 to 13 s each on 16 vCPUs (AMD EPYC, Intel Xeon).", "HSE06 single point, 6 runs (79 to 81 atoms): 11 to 14 s each on 16 vCPUs (AMD EPYC)."]}